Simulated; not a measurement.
{"series": "Ideal strengths of C11b WSi2", "what_changes": "the load", "about": "These values are gathered from the members' own records, and the series may have further members that aren't given here. A pair of members is compared in the methods that have both. The methods disagree on it if two put it in opposite orders, each by more than any stated margin, and it's otherwise too close to tell if one is within that margin. Signs are counted likewise. A percentage is null where the mean size is within the margin. Agreement between methods doesn't show that they're right.", "quantities": [{"quantity": "the peak stress, in GPa", "methods_and_checks": [{"for": ["tension along [0 0 1]", "tension along [1 0 0]", "tension along [1 0 1]", "tension along [1 1 0]", "tension along [1 1 1]"], "about": "The ideal strength is the first peak of the true stress against the engineering strain, along a path that keeps the cell's periodicity and the symmetry that the load leaves. It is an upper bound for a crystal with no defects, and real ones usually fail far below it. Each functional followed its own path in VASP 6.6.1 (a patched build). On the cases calculated so far, the main method missed its check against published measurements, most of them taken from abstracts or at second hand: the limit in tension should be at least the strength of the best whiskers, nanowires and sheets, and was 2.4 times that at the median of 31 axes. But it was over 10% below in 5, mostly fcc metals along [1 1 0], whose measurements are themselves doubtful. Over all, the order was right in 84% of the pairs whose measurements differ by over 30%."}, {"for": ["compression along [0 0 1]", "compression along [1 0 0]", "compression along [1 1 0]", "uniaxial strain normal to (0 0 1)", "uniaxial strain normal to (1 0 0)", "uniaxial strain normal to (1 1 0)", "biaxial tension in (0 0 1)", "biaxial tension in (1 0 0)", "biaxial tension in (1 1 0)", "hydrostatic tension"], "about": "The ideal strength is the first peak of the true stress against the engineering strain, along a path that keeps the cell's periodicity and the symmetry that the load leaves. It is an upper bound for a crystal with no defects, and real ones usually fail far below it. Each functional followed its own path in VASP 6.6.1 (a patched build). Values of this sort haven't been checked against measurements."}, {"for": ["shear on (0 0 1) along [1 0 0]", "shear on (0 0 1) along [1 1 0]", "shear on (0 1 0) along [1 0 0]", "shear on (0 1 1) along [1 0 0]", "shear on (0 1 3) along [1 0 0]", "shear on (1 1 0) along [1 -1 1]"], "about": "The ideal strength is the first peak of the true stress against the engineering strain, along a path that keeps the cell's periodicity and the symmetry that the load leaves. It is an upper bound for a crystal with no defects, and real ones usually fail far below it. Each functional followed its own path in VASP 6.6.1 (a patched build). On the cases calculated so far, the main method missed its check against published measurements, most of them taken from abstracts or at second hand: a crystal's lowest limit in shear differed from the stress at an indenter's first pop-in by 38% (1.9 GPa) at the median of 22 crystals, and was the higher in 12, and the order was right in 83% of the pairs whose measurements differ by over 30%."}], "members": [{"member": "tension along [0 0 1]", "note": "In r²SCAN the path becomes unstable at about 9.5% strain and 33.2 GPa, which is 85% of its highest stress, by a soft phonon at q = (0.5, 0.5, 0). Beyond that the crystal would leave this path. It may fail there, or turn into a less symmetric form that carries more, which wasn't followed.", "r2SCAN": 39.2, "PBEsol": 37.0, "RPBE": 34.1}, {"member": "tension along [1 0 0]", "note": "In r²SCAN the path becomes unstable at about 13.5% strain and 38.3 GPa, which is 95% of its highest stress, by a soft phonon at q = (0.5, 0.5, 0). Beyond that the crystal would leave this path. It may fail there, or turn into a less symmetric form that carries more, which wasn't followed.", "r2SCAN": 40.4, "PBEsol": 36.2, "RPBE": 33.5}, {"member": "tension along [1 0 1]", "note": "In r²SCAN the path becomes unstable at about 11.3% strain and 37.0 GPa, which is 95% of its highest stress, by a soft phonon at q = (0.5, 0.5, 0). Beyond that the crystal would leave this path. It may fail there, or turn into a less symmetric form that carries more, which wasn't followed.", "r2SCAN": 39.1, "PBEsol": 37.4, "RPBE": 34.2}, {"member": "tension along [1 1 0]", "note": "In r²SCAN the path becomes unstable at about 11.0% strain and 34.5 GPa, which is 79% of its highest stress, by a soft phonon at q = (0, 0, 1). Beyond that the crystal would leave this path. It may fail there, or turn into a less symmetric form that carries more, which wasn't followed.", "r2SCAN": 43.4, "PBEsol": 43.8, "RPBE": 39.2}, {"member": "tension along [1 1 1]", "note": "In r²SCAN the path becomes unstable at about 11.4% strain and 37.5 GPa, which is 89% of its highest stress, by a soft phonon at q = (0.5, -0.5, 0). Beyond that the crystal would leave this path. It may fail there, or turn into a less symmetric form that carries more, which wasn't followed.", "r2SCAN": 42.1, "PBEsol": 40.4, "RPBE": 36.9}, {"member": "compression along [0 0 1]", "note": "In r²SCAN the path becomes unstable at about 16.0% strain and 146.3 GPa, which is 31% of its highest stress, by a soft phonon at q = (0, 0, 1). Beyond that the crystal would leave this path. It may fail there, or turn into a less symmetric form that carries more, which wasn't followed. In r²SCAN there is no peak. The stress hadn't clearly fallen at a strain of 30.0%, where the path was ended. Its highest was 469.2 GPa. In PBEsol there is no peak. The stress hadn't clearly fallen at a strain of 30.0%, where the path was ended. Its highest was 464.4 GPa. In RPBE there is no peak. The stress hadn't clearly fallen at a strain of 30.0%, where the path was ended. Its highest was 435.9 GPa."}, {"member": "compression along [1 0 0]", "note": "In r²SCAN the path becomes unstable at about 10.1% strain and 45.3 GPa, which is 79% of its highest stress, by a soft phonon at q = (0.5, 0.5, 0). Beyond that the crystal would leave this path. It may fail there, or turn into a less symmetric form that carries more, which wasn't followed.", "r2SCAN": 57.4, "PBEsol": 52.8, "RPBE": 50.2}, {"member": "compression along [1 1 0]", "note": "In r²SCAN the path becomes unstable at about 14.1% strain and 90.0 GPa, which is 89% of its highest stress, by a soft phonon at q = (0.5, 0.5, 0). Beyond that the crystal would leave this path. It may fail there, or turn into a less symmetric form that carries more, which wasn't followed.", "r2SCAN": 101.6, "PBEsol": 94.9, "RPBE": 88.7}, {"member": "shear on (0 0 1) along [1 0 0]", "note": "In r²SCAN the path becomes unstable at about 21.7% strain and 38.9 GPa, which is 95% of its highest stress, by a soft phonon at q = (0, 0.5, -0.5). Beyond that the crystal would leave this path. It may fail there, or turn into a less symmetric form that carries more, which wasn't followed.", "r2SCAN": 41.0, "PBEsol": 39.6, "RPBE": 36.1}, {"member": "shear on (0 0 1) along [1 1 0]", "r2SCAN": 39.5, "PBEsol": 37.3, "RPBE": 34.1}, {"member": "shear on (0 1 0) along [1 0 0]", "note": "In r²SCAN the path becomes unstable at about 14.4% strain and 27.6 GPa, which is 73% of its highest stress, by a soft phonon at q = (0, 0, 1). Beyond that the crystal would leave this path. It may fail there, or turn into a less symmetric form that carries more, which wasn't followed.", "r2SCAN": 37.9, "PBEsol": 37.1, "RPBE": 33.7}, {"member": "shear on (0 1 1) along [1 0 0]", "note": "In r²SCAN the path becomes unstable at about 16.5% strain and 27.8 GPa, which is 98% of its highest stress, by a soft phonon at q = (0, 0.5, 0.5). Beyond that the crystal would leave this path. It may fail there, or turn into a less symmetric form that carries more, which wasn't followed.", "r2SCAN": 28.5, "PBEsol": 27.8, "RPBE": 24.9}, {"member": "shear on (0 1 3) along [1 0 0]", "r2SCAN": 30.3, "PBEsol": 29.0, "RPBE": 26.1}, {"member": "shear on (1 1 0) along [1 -1 1]", "r2SCAN": 30.7, "PBEsol": 28.6, "RPBE": 26.3}, {"member": "uniaxial strain normal to (0 0 1)", "note": "In r²SCAN the path becomes unstable at about 10.4% strain and 35.6 GPa, which is 90% of its highest stress, by a soft phonon at q = (0.5, 0.5, 0). Beyond that the crystal would leave this path. It may fail there, or turn into a less symmetric form that carries more, which wasn't followed.", "r2SCAN": 39.5, "PBEsol": 38.3, "RPBE": 35.0}, {"member": "uniaxial strain normal to (1 0 0)", "note": "In r²SCAN the path becomes unstable at about 15.3% strain and 43.3 GPa, which is 93% of its highest stress, by a soft phonon at q = (0.5, 0, 0.5). Beyond that the crystal would leave this path. It may fail there, or turn into a less symmetric form that carries more, which wasn't followed.", "r2SCAN": 46.8, "PBEsol": 43.8, "RPBE": 40.0}, {"member": "uniaxial strain normal to (1 1 0)", "note": "In r²SCAN the path becomes unstable at about 11.2% strain and 35.1 GPa, which is 82% of its highest stress, by a soft phonon at q = (0, 0, 1). Beyond that the crystal would leave this path. It may fail there, or turn into a less symmetric form that carries more, which wasn't followed.", "r2SCAN": 43.0, "PBEsol": 43.4, "RPBE": 38.8}, {"member": "biaxial tension in (0 0 1)", "note": "In r²SCAN the path becomes unstable at about 11.9% strain and 36.4 GPa, which is 94% of its highest stress, by a soft phonon at q = (0.5, 0, 0.5). Beyond that the crystal would leave this path. It may fail there, or turn into a less symmetric form that carries more, which wasn't followed.", "r2SCAN": 38.6, "PBEsol": 39.0, "RPBE": 34.9}, {"member": "biaxial tension in (1 0 0)", "note": "In r²SCAN the path becomes unstable at about 8.2% strain and 29.6 GPa, which is 90% of its highest stress, by a soft phonon at q = (0.5, 0, 0.5). Beyond that the crystal would leave this path. It may fail there, or turn into a less symmetric form that carries more, which wasn't followed.", "r2SCAN": 32.8, "PBEsol": 31.1, "RPBE": 28.6}, {"member": "biaxial tension in (1 1 0)", "note": "In r²SCAN the path becomes unstable at about 8.7% strain and 31.8 GPa, which is 86% of its highest stress, by a soft phonon at q = (0, 0, 1). Beyond that the crystal would leave this path. It may fail there, or turn into a less symmetric form that carries more, which wasn't followed.", "r2SCAN": 36.8, "PBEsol": 36.4, "RPBE": 32.7}, {"member": "hydrostatic tension", "note": "In r²SCAN the path becomes unstable at about 9.0% strain and 33.2 GPa, which is 93% of its highest stress, by a soft phonon at q = (0.5, 0, 0.5). Beyond that the crystal would leave this path. It may fail there, or turn into a less symmetric form that carries more, which wasn't followed.", "r2SCAN": 35.5, "PBEsol": 35.7, "RPBE": 32.0}], "agreement": {"margin": 0.2, "all methods": {"on_each_member's_sign": {"agree": 20, "disagree": 0}, "on_each_pair's_order": {"agree": 171, "disagree": 11, "too_close_to_tell": 8}}, "PBEsol against r2SCAN": {"on_each_member's_sign": {"agree": 20, "disagree": 0}, "on_each_pair's_order": {"agree": 172, "disagree": 11, "too_close_to_tell": 7}, "mean_difference": -1.72, "mean_absolute_difference_as_percent_of_the_mean_size": 4.4, "mean_absolute_difference_in_changes_between_members_as_percent_of_their_mean_size": 15.8}, "RPBE against r2SCAN": {"on_each_member's_sign": {"agree": 20, "disagree": 0}, "on_each_pair's_order": {"agree": 175, "disagree": 8, "too_close_to_tell": 7}, "mean_difference": -5.2, "mean_absolute_difference_as_percent_of_the_mean_size": 12.3, "mean_absolute_difference_in_changes_between_members_as_percent_of_their_mean_size": 14.9}}}, {"quantity": "the strain at the peak, in per cent", "methods_and_checks": [{"for": ["tension along [0 0 1]", "tension along [1 0 0]", "tension along [1 0 1]", "tension along [1 1 0]", "tension along [1 1 1]"], "about": "The ideal strength is the first peak of the true stress against the engineering strain, along a path that keeps the cell's periodicity and the symmetry that the load leaves. It is an upper bound for a crystal with no defects, and real ones usually fail far below it. Each functional followed its own path in VASP 6.6.1 (a patched build). On the cases calculated so far, the main method missed its check against published measurements, most of them taken from abstracts or at second hand: the limit in tension should be at least the strength of the best whiskers, nanowires and sheets, and was 2.4 times that at the median of 31 axes. But it was over 10% below in 5, mostly fcc metals along [1 1 0], whose measurements are themselves doubtful. Over all, the order was right in 84% of the pairs whose measurements differ by over 30%."}, {"for": ["compression along [0 0 1]", "compression along [1 0 0]", "compression along [1 1 0]", "uniaxial strain normal to (0 0 1)", "uniaxial strain normal to (1 0 0)", "uniaxial strain normal to (1 1 0)", "biaxial tension in (0 0 1)", "biaxial tension in (1 0 0)", "biaxial tension in (1 1 0)", "hydrostatic tension"], "about": "The ideal strength is the first peak of the true stress against the engineering strain, along a path that keeps the cell's periodicity and the symmetry that the load leaves. It is an upper bound for a crystal with no defects, and real ones usually fail far below it. Each functional followed its own path in VASP 6.6.1 (a patched build). Values of this sort haven't been checked against measurements."}, {"for": ["shear on (0 0 1) along [1 0 0]", "shear on (0 0 1) along [1 1 0]", "shear on (0 1 0) along [1 0 0]", "shear on (0 1 1) along [1 0 0]", "shear on (0 1 3) along [1 0 0]", "shear on (1 1 0) along [1 -1 1]"], "about": "The ideal strength is the first peak of the true stress against the engineering strain, along a path that keeps the cell's periodicity and the symmetry that the load leaves. It is an upper bound for a crystal with no defects, and real ones usually fail far below it. Each functional followed its own path in VASP 6.6.1 (a patched build). On the cases calculated so far, the main method missed its check against published measurements, most of them taken from abstracts or at second hand: a crystal's lowest limit in shear differed from the stress at an indenter's first pop-in by 38% (1.9 GPa) at the median of 22 crystals, and was the higher in 12, and the order was right in 83% of the pairs whose measurements differ by over 30%."}], "members": [{"member": "tension along [0 0 1]", "note": "In r²SCAN the path becomes unstable at about 9.5% strain and 33.2 GPa, which is 85% of its highest stress, by a soft phonon at q = (0.5, 0.5, 0). Beyond that the crystal would leave this path. It may fail there, or turn into a less symmetric form that carries more, which wasn't followed.", "r2SCAN": 17.5, "PBEsol": 17.5, "RPBE": 17.5}, {"member": "tension along [1 0 0]", "note": "In r²SCAN the path becomes unstable at about 13.5% strain and 38.3 GPa, which is 95% of its highest stress, by a soft phonon at q = (0.5, 0.5, 0). Beyond that the crystal would leave this path. It may fail there, or turn into a less symmetric form that carries more, which wasn't followed.", "r2SCAN": 15.7, "PBEsol": 14.2, "RPBE": 13.8}, {"member": "tension along [1 0 1]", "note": "In r²SCAN the path becomes unstable at about 11.3% strain and 37.0 GPa, which is 95% of its highest stress, by a soft phonon at q = (0.5, 0.5, 0). Beyond that the crystal would leave this path. It may fail there, or turn into a less symmetric form that carries more, which wasn't followed.", "r2SCAN": 15.0, "PBEsol": 15.0, "RPBE": 15.0}, {"member": "tension along [1 1 0]", "note": "In r²SCAN the path becomes unstable at about 11.0% strain and 34.5 GPa, which is 79% of its highest stress, by a soft phonon at q = (0, 0, 1). Beyond that the crystal would leave this path. It may fail there, or turn into a less symmetric form that carries more, which wasn't followed.", "r2SCAN": 22.5, "PBEsol": 22.5, "RPBE": 22.5}, {"member": "tension along [1 1 1]", "note": "In r²SCAN the path becomes unstable at about 11.4% strain and 37.5 GPa, which is 89% of its highest stress, by a soft phonon at q = (0.5, -0.5, 0). Beyond that the crystal would leave this path. It may fail there, or turn into a less symmetric form that carries more, which wasn't followed.", "r2SCAN": 17.5, "PBEsol": 17.5, "RPBE": 17.5}, {"member": "compression along [0 0 1]", "note": "In r²SCAN the path becomes unstable at about 16.0% strain and 146.3 GPa, which is 31% of its highest stress, by a soft phonon at q = (0, 0, 1). Beyond that the crystal would leave this path. It may fail there, or turn into a less symmetric form that carries more, which wasn't followed. In r²SCAN there is no peak. The stress hadn't clearly fallen at a strain of 30.0%, where the path was ended. Its highest was 469.2 GPa. In PBEsol there is no peak. The stress hadn't clearly fallen at a strain of 30.0%, where the path was ended. Its highest was 464.4 GPa. In RPBE there is no peak. The stress hadn't clearly fallen at a strain of 30.0%, where the path was ended. Its highest was 435.9 GPa."}, {"member": "compression along [1 0 0]", "note": "In r²SCAN the path becomes unstable at about 10.1% strain and 45.3 GPa, which is 79% of its highest stress, by a soft phonon at q = (0.5, 0.5, 0). Beyond that the crystal would leave this path. It may fail there, or turn into a less symmetric form that carries more, which wasn't followed.", "r2SCAN": 14.0, "PBEsol": 13.6, "RPBE": 13.7}, {"member": "compression along [1 1 0]", "note": "In r²SCAN the path becomes unstable at about 14.1% strain and 90.0 GPa, which is 89% of its highest stress, by a soft phonon at q = (0.5, 0.5, 0). Beyond that the crystal would leave this path. It may fail there, or turn into a less symmetric form that carries more, which wasn't followed.", "r2SCAN": 18.0, "PBEsol": 17.1, "RPBE": 17.2}, {"member": "shear on (0 0 1) along [1 0 0]", "note": "In r²SCAN the path becomes unstable at about 21.7% strain and 38.9 GPa, which is 95% of its highest stress, by a soft phonon at q = (0, 0.5, -0.5). Beyond that the crystal would leave this path. It may fail there, or turn into a less symmetric form that carries more, which wasn't followed.", "r2SCAN": 24.5, "PBEsol": 25.5, "RPBE": 25.4}, {"member": "shear on (0 0 1) along [1 1 0]", "r2SCAN": 28.0, "PBEsol": 28.0, "RPBE": 28.0}, {"member": "shear on (0 1 0) along [1 0 0]", "note": "In r²SCAN the path becomes unstable at about 14.4% strain and 27.6 GPa, which is 73% of its highest stress, by a soft phonon at q = (0, 0, 1). Beyond that the crystal would leave this path. It may fail there, or turn into a less symmetric form that carries more, which wasn't followed.", "r2SCAN": 28.0, "PBEsol": 28.0, "RPBE": 28.0}, {"member": "shear on (0 1 1) along [1 0 0]", "note": "In r²SCAN the path becomes unstable at about 16.5% strain and 27.8 GPa, which is 98% of its highest stress, by a soft phonon at q = (0, 0.5, 0.5). Beyond that the crystal would leave this path. It may fail there, or turn into a less symmetric form that carries more, which wasn't followed.", "r2SCAN": 17.5, "PBEsol": 17.5, "RPBE": 17.5}, {"member": "shear on (0 1 3) along [1 0 0]", "r2SCAN": 19.0, "PBEsol": 19.6, "RPBE": 18.8}, {"member": "shear on (1 1 0) along [1 -1 1]", "r2SCAN": 24.5, "PBEsol": 24.5, "RPBE": 24.5}, {"member": "uniaxial strain normal to (0 0 1)", "note": "In r²SCAN the path becomes unstable at about 10.4% strain and 35.6 GPa, which is 90% of its highest stress, by a soft phonon at q = (0.5, 0.5, 0). Beyond that the crystal would leave this path. It may fail there, or turn into a less symmetric form that carries more, which wasn't followed.", "r2SCAN": 15.0, "PBEsol": 18.0, "RPBE": 16.3}, {"member": "uniaxial strain normal to (1 0 0)", "note": "In r²SCAN the path becomes unstable at about 15.3% strain and 43.3 GPa, which is 93% of its highest stress, by a soft phonon at q = (0.5, 0, 0.5). Beyond that the crystal would leave this path. It may fail there, or turn into a less symmetric form that carries more, which wasn't followed.", "r2SCAN": 21.0, "PBEsol": 21.0, "RPBE": 21.0}, {"member": "uniaxial strain normal to (1 1 0)", "note": "In r²SCAN the path becomes unstable at about 11.2% strain and 35.1 GPa, which is 82% of its highest stress, by a soft phonon at q = (0, 0, 1). Beyond that the crystal would leave this path. It may fail there, or turn into a less symmetric form that carries more, which wasn't followed.", "r2SCAN": 21.0, "PBEsol": 24.0, "RPBE": 21.0}, {"member": "biaxial tension in (0 0 1)", "note": "In r²SCAN the path becomes unstable at about 11.9% strain and 36.4 GPa, which is 94% of its highest stress, by a soft phonon at q = (0.5, 0, 0.5). Beyond that the crystal would leave this path. It may fail there, or turn into a less symmetric form that carries more, which wasn't followed.", "r2SCAN": 16.0, "PBEsol": 16.0, "RPBE": 16.0}, {"member": "biaxial tension in (1 0 0)", "note": "In r²SCAN the path becomes unstable at about 8.2% strain and 29.6 GPa, which is 90% of its highest stress, by a soft phonon at q = (0.5, 0, 0.5). Beyond that the crystal would leave this path. It may fail there, or turn into a less symmetric form that carries more, which wasn't followed.", "r2SCAN": 11.4, "PBEsol": 11.2, "RPBE": 11.2}, {"member": "biaxial tension in (1 1 0)", "note": "In r²SCAN the path becomes unstable at about 8.7% strain and 31.8 GPa, which is 86% of its highest stress, by a soft phonon at q = (0, 0, 1). Beyond that the crystal would leave this path. It may fail there, or turn into a less symmetric form that carries more, which wasn't followed.", "r2SCAN": 14.0, "PBEsol": 15.0, "RPBE": 14.0}, {"member": "hydrostatic tension", "note": "In r²SCAN the path becomes unstable at about 9.0% strain and 33.2 GPa, which is 93% of its highest stress, by a soft phonon at q = (0.5, 0, 0.5). Beyond that the crystal would leave this path. It may fail there, or turn into a less symmetric form that carries more, which wasn't followed.", "r2SCAN": 12.0, "PBEsol": 12.0, "RPBE": 12.0}], "agreement": {"margin": 2.0, "all methods": {"on_each_member's_sign": {"agree": 20, "disagree": 0}, "on_each_pair's_order": {"agree": 138, "disagree": 0, "too_close_to_tell": 52}}, "PBEsol against r2SCAN": {"on_each_member's_sign": {"agree": 20, "disagree": 0}, "on_each_pair's_order": {"agree": 139, "disagree": 0, "too_close_to_tell": 51}, "mean_difference": 0.28, "mean_absolute_difference_as_percent_of_the_mean_size": 3.1, "mean_absolute_difference_in_changes_between_members_as_percent_of_their_mean_size": 18.2}, "RPBE against r2SCAN": {"on_each_member's_sign": {"agree": 20, "disagree": 0}, "on_each_pair's_order": {"agree": 141, "disagree": 0, "too_close_to_tell": 49}, "mean_difference": -0.06, "mean_absolute_difference_as_percent_of_the_mean_size": 1.5, "mean_absolute_difference_in_changes_between_members_as_percent_of_their_mean_size": 9.2}}}]}